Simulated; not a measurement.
{"reaction": "TaHBr4 + SiH4 → TaH2Br3 + SiH3Br", "what": "Exchange of ligands in the gas: Br on Ta changes places with H on the Si of SiH4.", "about": "One reaction of two uncharged molecules in the gas. The first is a precursor for atomic layer or chemical vapour deposition, a fragment of one or the product of its earlier exchanges, and the other a co-reactant, etchant, by-product or radical that it may meet. Such reactions run where doses overlap, and are only analogues of those on a surface. The reaction was listed by rule, so the same pair may react faster in another way, and its molecules may never have been made. Each is taken as a monomer, though some, such as BH3 and many of Al's, dimerise. Formulas show which atoms are joined, and no multiple bonds.", "method": {"program": "PySCF 2.15.1, in Gaussian basis sets with density fitting. Elements beyond Kr have scalar-relativistic core potentials, and lighter ones no relativity.", "search": "The learned potential OrbMol-v2 searched each molecule's shapes, conformers and spins. It sought the path from random guesses with the bonds half made, and by drawing the free molecules together, and followed each saddle down on both sides. Isomers of one complex are taken to interconvert freely.", "structures": "The lowest few forms of each molecule and the lowest path's saddles were relaxed in ωB97X-D3(BJ), in def2-TZVP with def2-SVP on C and H. So were that path's intermediates, and the reactants' complex and the deepest one where the potential binds them by over 34 kJ/mol, in one whole spin. That functional also gave the harmonic vibrations (by finite differences), the dipoles, the Mayer bond orders and the Hirshfeld charges, whose free atoms are spherical, spin-restricted Hartree–Fock ones.", "energies": "Single points on those structures in def2-TZVPD, with no counterpoise correction. ωB97M-V is the main method, and each molecule has the spin that is lowest in it. Open shells are unrestricted, and so is a singlet saddle, pair's complex or molecule with a partly filled d shell, where ωB97X-D3(BJ) finds that lower. Those states were tested for stability only in that functional, from which the others start. The d⁰ molecules of Cr, Ru and Os were tested too, unless a doubt says otherwise, but are taken as open shells only where all four functionals prefer that by 8 kJ/mol or more, since exact exchange favours it. Other singlet molecules are restricted and untested. r²SCAN has no exact exchange, and usually puts barriers too low. Spin–orbit coupling is left out, but for the levels of free O, OH and halogen atoms, which are from separate first-order PBE0 runs in our DFT code.", "CCSD(T)": "On restricted Hartree–Fock orbitals with a frozen core, in def2-TZVPP, plus MP2's change on going to def2-QZVPP. It isn't extrapolated to a complete basis. Transition metals' outer s and p shells, and the d shells of Ga to Br and In to I, are correlated in these valence bases with no counterpoise correction, which overbinds their saddles and complexes (by up to 26 kJ/mol, or 39%, in a few tests in MP2).", "thermal_terms": "Ideal gases at 1 bar, of rigid rotors with unscaled harmonic vibrations, each in one conformer. The entropy of modes under about 100 cm⁻¹ is damped by Grimme's formula. All the methods share these terms.", "rates": "Transition-state theory from the free reactants over each saddle, with Eckart's tunnelling. That is in series with their meeting, as hard spheres 5 Å across, and with the products' parting, by detailed balance with such a meeting (or for a single product, with its falling apart at kT/h). They're forward rates, in the limit of high pressure, with any complex in a steady state. An error of 10 kJ/mol changes one eightfold at 300 °C. The shared entropies' error can be tenfold too, and isn't in the spread."}, "known_errors": ["Against measurements on small molecules, ωB97M-V missed three of our five marks. Its reaction enthalpies are off by 7 kJ/mol on average (8%) in 27 cases with no transition metal, which passed, and by 20 (24%) in 14 with one, which missed. Its 16 rates of abstraction are off threefold on average, which passed. Its 12 other rates are off twentyfold, and their changes between like cases by 106%, which missed. The worst are its only two of transition metals: Ti(NMe2)4 with NH3 is ten million times too slow, for no known reason, and Fe(CO)4 with H2, which changes spin, 20,000 times too fast. Its 20 activation energies are off by 7 kJ/mol (42%), which missed. In that order CCSD(T), which lacks that Ti case, is off by 6%, 16%, elevenfold, eightfold and 21%. Four more cases have no calculated rate. Nearly all the rates are of silanes and germanes, and none is of Mo, W, Ru, Rh or Ir, nor of an exchange between centres, a silylation, an addition to an oxo or a transfer of O.", "In 47 random cases with a rate, most of them small, a separate search from other random starts gave one over ten times higher in 1 (2%), by 300,000 times, and over ten times lower in 2.", "DFT refines only the potential's lowest saddle for a stage, unless that fails. "], "molecules": {"TaHBr4": {"spin": "singlet", "reacting_bonds": ["Ta–Br 2.41 Å, order 1.21"], "charges_e": ["Ta +0.47"], "dipole_D": 0.52, "symmetry_number": 2}, "SiH4": {"spin": "singlet", "reacting_bonds": ["Si–H 1.48 Å, order 0.96"], "charges_e": ["Si +0.29"], "dipole_D": 0.0, "symmetry_number": 12}, "TaH2Br3": {"spin": "singlet", "reacting_bonds": ["Ta–H 1.74 Å, order 0.97"], "charges_e": ["Ta +0.48"], "dipole_D": 0.52, "symmetry_number": 2}, "SiH3Br": {"spin": "singlet", "reacting_bonds": ["Si–Br 2.21 Å, order 1.13"], "charges_e": ["Si +0.31"], "dipole_D": 1.37, "symmetry_number": 3}}, "reaction_enthalpy_at_298_K_kJ_mol": {"ωB97M-V": 53.8, "PW6B95-D3(BJ)": 62.9, "PBE0-D3(BJ)": 59.9, "r²SCAN-D4": 63.1, "CCSD(T)": 62.2, "range": "9.3 kJ/mol, 15% of their mean size", "signs": "agree"}, "of_which_zero_point_kJ_mol": 2.8, "reaction_entropy_at_298_K_J_mol_K": 20.6, "ωB97M-V_reaction_free_energy_at_1_bar_kJ_mol": {"100 °C": 45.8, "200 °C": 43.3, "300 °C": 40.7, "400 °C": 38.0}, "paths": [{"whole_spin": "singlet", "tries": 192, "path": "The lowest found. A lower one may exist.", "stages": [{"saddle_between": "the reactants' complex and the products' complex, by descents in DFT", "imaginary_mode_cm-1": "242i", "enthalpy_over_the_free_reactants_at_298_K_kJ_mol": {"ωB97M-V": 80.1, "PW6B95-D3(BJ)": 75.9, "PBE0-D3(BJ)": 73.7, "r²SCAN-D4": 84.5, "CCSD(T)": 79.9, "range": "10.8 kJ/mol, 14% of their mean size", "signs": "agree"}, "of_which_zero_point_kJ_mol": 7.1, "entropy_at_298_K_J_mol_K": -148.5, "parting": ["Ta–Br 2.64 Å, order 0.61", "Si–H 1.73 Å, order 0.36"], "forming": ["Ta–H 1.81 Å, order 0.53", "Si–Br 2.47 Å, order 0.67"], "other_bonds_between_the_two": ["Ta–Si 3.21 Å, order 0.20"], "charge_on_the_first_reactants_atoms_e": 0.02, "structure_Å": "Ta 0.00 0.00 0.00; Br 2.15 -0.21 -1.11; Br -1.08 -1.00 -2.19; Br 0.41 1.52 1.81; Br -0.73 -2.01 1.23; H -0.58 1.39 -0.87; Si -3.07 -0.49 -0.82; H -3.76 -1.54 -1.62; H -3.53 -0.78 0.56; H -3.47 0.84 -1.34; H -1.79 0.29 0.04"}]}], "rates": {"°C": [100, 200, 300, 400], "log10_rate_constant_cm3_per_molecule_and_s": {"ωB97M-V": [-25.4, -22.9, -21.3, -20.1], "PW6B95-D3(BJ)": [-24.8, -22.4, -20.9, -19.7], "PBE0-D3(BJ)": [-24.5, -22.2, -20.7, -19.6], "r²SCAN-D4": [-26.0, -23.4, -21.7, -20.4], "CCSD(T)": [-25.4, -22.9, -21.2, -20.0], "range": [1.5, 1.2, 1.0, 0.8]}, "ωB97M-V_log10_chance_per_collision": [-16.0, -13.6, -12.0, -10.8], "ωB97M-V_limited_at_300_°C_by": "a saddle", "ωB97M-V_tunnelling_factor_at_the_highest_saddle": [1.0, 1.0, 1.0, 1.0]}, "run_times": ["search over shapes, conformers and spins, with the learned potential OrbMol-v2, 4 runs (5 to 6 atoms): 13 to 24 s each on 4 vCPUs (AMD EPYC, Intel Xeon).", "ωB97X-D3(BJ) relaxations and vibrations, and single points in four functionals, in PySCF, 3 runs (6 atoms): 346 to 645 s each on 8 vCPUs (AMD EPYC, Intel Xeon).", "ωB97X-D3(BJ) relaxations and vibrations, and single points in four functionals, in PySCF, 2 runs (5 atoms): 24 to 60 s each on 4 vCPUs (AMD EPYC).", "search for a reaction's path, with the learned potential OrbMol-v2, 2 runs (11 atoms): 232 to 356 s each on 16 vCPUs (AMD EPYC).", "ωB97X-D3(BJ) saddle search and vibrations, and single points in four functionals, in PySCF (11 atoms): 3,499 s on 16 vCPUs (Intel Xeon).", "CCSD(T) in a triple-zeta basis, and MP2 in that and a quadruple-zeta one, in PySCF (11 atoms): 4,504 s on 32 vCPUs (AMD EPYC).", "CCSD(T) in a triple-zeta basis, and MP2 in that and a quadruple-zeta one, in PySCF, 2 runs (6 atoms): 317 to 1,261 s each on 16 vCPUs (AMD EPYC).", "CCSD(T) in a triple-zeta basis, and MP2 in that and a quadruple-zeta one, in PySCF, 2 runs (5 atoms): 31 to 38 s each on 4 vCPUs (AMD EPYC).", "search for forms with the ligands in other places, with the learned potential OrbMol-v2 (6 atoms): 31 s on 4 vCPUs (AMD EPYC)."]}